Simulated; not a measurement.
{"material": "Fm-3m KI(110) on Ia-3 In₂O₃(110)", "family": "junctions of semiconductors and insulators", "design": {"substrate": "In2O3", "film": "KI", "fit": 1}, "method": "One abrupt interface between two stoichiometric slabs in vacuum, at 0 K, with the film strained to the substrate. Indices are on the axes of each space group's standard setting. Each crystal was relaxed beforehand in r²SCAN+rVV10 in VASP. The learned potential PET-MAD ranked its faces and endings, and with D3 chose the arrangement, and but for magnetic metals and some other magnets set the film's thinning and inner displacements and each slab's far face, which DFT holds as they are. r²SCAN+rVV10 in our DFT code (PAW, 480 eV, dipole correction) relaxed up to 6 Å on each side of the interface, and the same atoms of each slab alone, for up to three pairs of endings. The values are those of the pair with the highest work of separation less the cost of its two cuts, which is the potential's less what the bare slabs gain in DFT. Band edges are those of the unstrained bulk crystals in HSE06, plus any spin–orbit shift from r²SCAN in VASP, lined up by the atoms' potentials in each slab's middle, and followed to the interface along any field there.", "check_against_measurements": {"summary": "The valence offsets were compared with published measurements on 103 pairs, whatever face was measured, and the conduction offsets on 40, many of them derived from measured gaps. They were 0.91 and 0.93 eV off (root mean square). Half of the valence offsets were within 0.38 eV, but 19 missed by over 1 eV, and the worst by 3.9 eV. Sorted afterwards, those with a face that is said to be made neutral by a partly filled plane, or with a warning of a field, did no better than predicting no change, and those with a gap of over 6 eV were about 1.2 eV off. The work and the dipole are unchecked. About a fifth of the library was added after this comparison: most of its magnets, ordered alloys and semimetals, every crystal of over 24 atoms, and those with Pr, Nd or a noble gas.", "properties": {"valence offset": {"bar": "missed, with a mean error in a change of 0.92 eV, against a bar of 0.35 and 1.76 for predicting no change", "least_change_taken_as_resolved": "0.95 eV"}, "conduction offset": {"bar": "missed, with a mean error in a change of 0.70 eV, against a bar of 0.35 and 1.42 for predicting no change", "least_change_taken_as_resolved": "0.95 eV"}}}, "known_limit": "Our DFT code often warns that a k-mesh, which is shifted off Γ, lacks the crystal's symmetry. For 107 bulk crystals with that warning, the HSE06 gaps were within 0.1 eV of VASP's. Its effect on the slabs is untested.", "warnings": ["Only those faces of In₂O₃ that have small cells were tried, so it may have one of lower energy.", "Nothing tests how far the two crystals would react in time, or whether this interface could be grown. Other faces, endings or oxygen contents can give very different values."], "substrate": {"formula": "In2O3", "space_group": "Ia-3", "lattice_lengths_A": [10.15, 10.15, 10.15], "face": "(110)", "cells_in_the_ending": 1, "outer_planes_before_relaxing": "In₃O₃, InO₃ at 0.4 Å, InO₃ at 1.8 Å, In₃O₂ at 2.1 Å", "on_the_relaxed_bare_face": "each element's outermost atom lies at a depth of 0.0 Å for O and 0.2 Å for In", "hse06_gap_eV": 2.6, "r2scan_rvv10_gap_without_spin_orbit_coupling_eV": 1.61, "spin_orbit_coupling_included": true, "bare_ionisation_energy_eV": 7.11, "bare_electron_affinity_eV": 4.51}, "film": {"formula": "KI", "space_group": "Fm-3m", "lattice_lengths_A": [7.013, 7.013, 7.013], "face": "(110)", "cells_in_the_ending": 1, "outer_planes_before_relaxing": "KI, KI at 2.5 Å", "on_the_relaxed_bare_face": "each element's outermost atom lies at a depth of 0.0 Å for I and 0.1 Å for K", "note": "The lattice lengths are the unstrained crystal's, and the bare levels the strained film's.", "hse06_gap_eV": 4.71, "r2scan_rvv10_gap_without_spin_orbit_coupling_eV": 4.57, "spin_orbit_coupling_included": true, "bare_ionisation_energy_eV": 5.98, "bare_electron_affinity_eV": 1.27}, "fit": "2 cells of KI(110) on 1 of In₂O₃(110), with [1-12] along [1-1-1], in 72.9 Å² and 152 atoms; the film is strained by +2.4% and +2.4% in the plane and −1.7% along its normal", "values": {"valence_offset_eV": 0.57, "conduction_offset_eV": 2.68, "work_of_separation_J_per_m2": 0.59, "shortest_distance_across_A": 2.74, "interface_dipole_eV": -0.56, "alignment": "staggered (type II), with the lower conduction edge in In₂O₃ and the higher valence edge in KI"}, "standard_errors": {}, "definitions": {"valence_offset_eV": "The film's valence edge less the substrate's.", "conduction_offset_eV": "The film's conduction edge less the substrate's.", "work_of_separation_J_per_m2": "The energy to part the interface into two relaxed slabs, with the film still strained.", "shortest_distance_across_A": "The shortest distance between an atom of the substrate and one of the film.", "interface_dipole_eV": "How far joining raises the film's levels against the substrate's, from where a common vacuum level puts them."}, "search": ["the learned potential PET-MAD, with D3's dispersion, relaxed 32 placings of 2 pairs of endings, and has a work of separation of 0.60 J/m² for this one", "In₂O₃ ends, before relaxing and in one cell of its face, in In₃O₃, InO₃ at 0.4 Å, InO₃ at 1.8 Å, In₃O₂ at 2.1 Å", "KI ends, before relaxing and in one cell of its face, in KI, KI at 2.5 Å"], "other_endings": ["in the same DFT with In₂O₃ ending in InO₃, In₃O₂ at 0.4 Å, O at 0.6 Å, In₃O₃ at 2.0 Å, which ranks 0.05 J/m² behind: valence offset +0.33 eV, conduction offset +2.44 eV, dipole −0.83 eV and work of separation 0.54 J/m², with a bare ionisation energy of 7.14 eV for In₂O₃ and K–O nearest across (its joined cell's furthest atom, of K, moved 0.68 Å)"], "bonding": "shortest distance across 2.74 Å (K–O, the film's atom first); contacts within 1.17 times their covalent radii and 0.7 Å of both atoms' shortest: K–O 5.5 per nm² at 2.74–2.90 Å, I–In 2.7 per nm² at 2.84–3.00 Å, K–In 4.1 per nm² at 3.33–3.44 Å", "structure": {"cell_A": [[8.79, 0.0, 0.0], [-2.93, 8.288, 0.0], [0.0, 0.0, 53.76]], "symbols": "O O In O In In O In O O In O O O In In O O O In O O In O In In O In O O In O O O In In O O O In O O In O In In O In O O In O O O In In O O O In O O In O In In O In O O In O O O In In O O O In O O In O In In O In O O In O O O In In O O O In O O In O In In O In O O In O O O In In O O O In K I K I K I K I K I K I K I K I K I K I K I K I K I K I K I K I", "substrate_atoms": 120, "positions_from_the_learned_potential_A": [[5.24, 4.04, 7.23], [7.97, 2.08, 7.29], [1.26, 2.32, 7.53], [2.67, 6.65, 7.46], [1.46, 8.29, 7.64], [-1.46, 4.17, 7.65], [3.27, 1.74, 7.46], [4.65, 6.02, 7.82], [-2.01, 6.25, 7.76], [0.71, 4.32, 7.74], [4.57, 2.97, 8.97], [0.42, 7.23, 9.16], [0.98, 1.2, 9.25], [5.42, 0.96, 9.22], [7.53, 1.32, 9.31], [1.67, 5.47, 9.23], [4.9, 7.5, 9.45], [6.7, 3.36, 9.54], [3.73, 4.88, 9.46], [-1.68, 7.34, 9.55], [0.86, 4.14, 10.75], [3.62, 2.29, 10.81], [4.19, 0.14, 10.89], [6.53, 5.86, 11.06], [1.47, 2.06, 11.15], [4.38, 6.21, 11.12], [2.23, 6.55, 11.15], [-1.25, 4.0, 11.36], [8.11, 1.84, 11.38], [-0.83, 8.26, 11.44], [1.66, 5.04, 12.66], [5.01, 7.53, 12.73], [5.01, 0.75, 12.74], [3.89, 4.94, 12.8], [4.2, 2.83, 12.9], [-1.66, 6.97, 12.9], [6.29, 3.24, 13.0], [1.97, 2.9, 13.06], [-0.43, 5.16, 13.06], [7.13, 1.17, 13.14], [-0.69, 8.17, 14.37], [1.97, 6.18, 14.43], [4.2, 6.35, 14.45], [-0.43, 2.22, 14.63], [-1.47, 4.14, 14.69], [4.4, 0.0, 14.69], [6.29, 6.06, 14.76], [1.66, 1.93, 14.93], [3.89, 2.11, 14.95], [6.55, 0.11, 15.01], [-1.27, 7.11, 16.25], [6.29, 3.13, 16.32], [3.89, 5.39, 16.33], [-0.43, 5.05, 16.39], [1.66, 5.46, 16.49], [7.52, 1.31, 16.49], [1.97, 3.35, 16.59], [0.85, 7.53, 16.65], [0.85, 0.76, 16.65], [4.2, 3.25, 16.73], [3.78, 8.29, 17.96], [-2.24, 6.44, 18.02], [7.13, 4.28, 18.04], [3.62, 1.74, 18.22], [4.4, 6.22, 18.28], [1.47, 2.07, 18.28], [-0.69, 2.41, 18.34], [1.66, 8.15, 18.52], [2.24, 5.99, 18.54], [5.01, 4.15, 18.6], [7.52, 0.9, 19.83], [2.08, 3.39, 19.91], [-0.85, 4.9, 19.91], [0.96, 0.79, 19.97], [-1.66, 6.97, 20.07], [4.2, 2.83, 20.07], [0.43, 7.38, 20.17], [4.9, 7.04, 20.23], [5.43, 1.02, 20.24], [1.27, 5.32, 20.32], [5.17, 4.03, 21.55], [7.83, 2.04, 21.61], [1.27, 2.21, 21.63], [2.5, 6.37, 21.81], [4.4, 0.0, 21.87], [-1.47, 4.14, 21.87], [3.36, 1.92, 21.93], [4.59, 6.08, 22.11], [-1.97, 6.25, 22.13], [0.69, 4.26, 22.19], [4.61, 2.98, 23.36], [0.42, 7.27, 23.52], [0.96, 1.25, 23.52], [5.45, 0.89, 23.55], [7.52, 1.32, 23.64], [1.66, 5.45, 23.67], [4.9, 7.5, 23.78], [6.73, 3.38, 23.83], [3.78, 4.91, 23.83], [-1.67, 7.42, 23.85], [0.83, 4.15, 25.19], [3.54, 2.22, 24.99], [4.21, 0.12, 25.22], [6.53, 5.86, 25.28], [1.44, 2.08, 25.5], [4.36, 6.25, 25.49], [2.23, 6.56, 25.54], [-1.26, 4.01, 25.74], [8.1, 1.83, 25.7], [2.11, 0.04, 25.87], [1.7, 4.99, 27.07], [5.11, 7.54, 27.19], [4.92, 0.85, 27.13], [3.87, 4.93, 27.05], [4.23, 2.9, 26.85], [-1.72, 6.9, 27.03], [6.27, 3.22, 27.25], [2.13, 2.84, 27.41], [-0.41, 5.38, 27.42], [6.99, 1.13, 27.35], [0.95, 4.37, 46.42], [-1.99, 6.45, 46.53], [2.41, 0.23, 44.17], [2.4, 6.45, 44.13], [0.93, 4.38, 41.68], [-2.0, 6.45, 41.68], [2.39, 0.24, 39.24], [2.39, 6.45, 39.24], [0.93, 4.38, 36.81], [-2.0, 6.45, 36.81], [2.39, 0.24, 34.37], [2.39, 6.45, 34.37], [0.87, 4.35, 31.89], [-1.95, 6.5, 31.94], [2.86, 0.8, 29.12], [2.21, 6.47, 29.65], [6.81, 0.23, 46.42], [3.87, 2.3, 46.53], [5.34, 4.38, 44.17], [-0.53, 2.31, 44.13], [6.79, 0.24, 41.68], [3.86, 2.31, 41.68], [5.32, 4.38, 39.24], [-0.54, 2.31, 39.24], [6.79, 0.24, 36.81], [3.86, 2.31, 36.81], [5.32, 4.38, 34.37], [-0.54, 2.31, 34.37], [6.74, 0.13, 32.01], [3.94, 2.43, 31.91], [5.45, 4.79, 29.31], [-0.46, 1.93, 29.73]], "relaxed_positions_A": [[5.24, 4.04, 7.23], [7.97, 2.08, 7.29], [1.26, 2.32, 7.53], [2.67, 6.65, 7.46], [1.46, 8.29, 7.64], [-1.46, 4.17, 7.65], [3.27, 1.74, 7.46], [4.65, 6.02, 7.82], [-2.01, 6.25, 7.76], [0.71, 4.32, 7.74], [4.57, 2.97, 8.97], [0.42, 7.23, 9.16], [0.98, 1.2, 9.25], [5.42, 0.96, 9.22], [7.53, 1.32, 9.31], [1.67, 5.47, 9.23], [4.9, 7.5, 9.45], [6.7, 3.36, 9.54], [3.73, 4.88, 9.46], [-1.68, 7.34, 9.55], [0.86, 4.14, 10.75], [3.62, 2.29, 10.81], [4.19, 0.14, 10.89], [6.53, 5.86, 11.06], [1.47, 2.06, 11.15], [4.38, 6.21, 11.12], [2.23, 6.55, 11.15], [-1.25, 4.0, 11.36], [8.11, 1.84, 11.38], [-0.83, 8.26, 11.44], [1.66, 5.04, 12.66], [5.01, 7.53, 12.73], [5.01, 0.75, 12.74], [3.89, 4.94, 12.8], [4.2, 2.83, 12.9], [-1.66, 6.97, 12.9], [6.29, 3.24, 13.0], [1.97, 2.9, 13.06], [-0.43, 5.16, 13.06], [7.13, 1.17, 13.14], [-0.69, 8.17, 14.37], [1.97, 6.18, 14.43], [4.2, 6.35, 14.45], [-0.43, 2.22, 14.63], [-1.47, 4.14, 14.69], [4.4, 0.0, 14.69], [6.29, 6.06, 14.76], [1.66, 1.93, 14.93], [3.89, 2.11, 14.95], [6.55, 0.11, 15.01], [-1.27, 7.11, 16.25], [6.29, 3.13, 16.32], [3.89, 5.39, 16.33], [-0.43, 5.05, 16.39], [1.66, 5.46, 16.49], [7.52, 1.31, 16.49], [1.97, 3.35, 16.59], [0.85, 7.53, 16.65], [0.85, 0.76, 16.65], [4.2, 3.25, 16.73], [3.78, 8.29, 17.96], [-2.24, 6.44, 18.02], [7.13, 4.28, 18.04], [3.62, 1.74, 18.22], [4.4, 6.22, 18.28], [1.47, 2.07, 18.28], [-0.69, 2.41, 18.34], [1.66, 8.15, 18.52], [2.24, 5.99, 18.54], [5.01, 4.15, 18.6], [7.52, 0.9, 19.83], [2.08, 3.39, 19.91], [-0.85, 4.9, 19.91], [0.96, 0.79, 19.97], [-1.66, 6.97, 20.07], [4.2, 2.83, 20.07], [0.43, 7.38, 20.17], [4.9, 7.04, 20.23], [5.43, 1.02, 20.24], [1.27, 5.32, 20.32], [5.17, 4.03, 21.55], [7.83, 2.04, 21.61], [1.27, 2.21, 21.63], [2.5, 6.37, 21.81], [4.4, 0.0, 21.87], [-1.47, 4.14, 21.87], [3.36, 1.92, 21.93], [4.59, 6.08, 22.11], [-1.97, 6.25, 22.13], [0.69, 4.26, 22.19], [4.62, 2.98, 23.37], [0.42, 7.27, 23.51], [0.96, 1.25, 23.52], [5.45, 0.89, 23.55], [7.52, 1.32, 23.65], [1.66, 5.45, 23.68], [4.9, 7.5, 23.77], [6.73, 3.38, 23.83], [3.78, 4.91, 23.82], [-1.67, 7.42, 23.85], [0.84, 4.15, 25.19], [3.55, 2.22, 25.0], [4.21, 0.12, 25.21], [6.52, 5.85, 25.27], [1.44, 2.08, 25.5], [4.36, 6.25, 25.49], [2.22, 6.56, 25.53], [-1.26, 4.01, 25.75], [8.1, 1.82, 25.71], [2.1, 0.03, 25.86], [1.7, 4.99, 27.07], [5.11, 7.55, 27.16], [4.92, 0.83, 27.12], [3.86, 4.92, 27.03], [4.22, 2.89, 26.88], [-1.73, 6.89, 27.02], [6.26, 3.22, 27.24], [2.13, 2.83, 27.41], [-0.4, 5.38, 27.4], [6.99, 1.13, 27.36], [0.96, 4.39, 46.4], [-1.98, 6.46, 46.51], [2.42, 0.25, 44.15], [2.41, 6.46, 44.11], [0.94, 4.4, 41.66], [-1.99, 6.47, 41.66], [2.41, 0.25, 39.22], [2.41, 6.47, 39.22], [0.94, 4.4, 36.79], [-1.99, 6.47, 36.79], [2.41, 0.25, 34.35], [2.41, 6.47, 34.35], [0.88, 4.37, 31.92], [-1.91, 6.56, 31.87], [2.83, 0.77, 29.13], [2.22, 6.46, 29.64], [6.82, 0.24, 46.4], [3.88, 2.32, 46.51], [5.35, 4.39, 44.15], [-0.52, 2.32, 44.11], [6.8, 0.25, 41.66], [3.87, 2.32, 41.66], [5.34, 4.4, 39.22], [-0.52, 2.32, 39.22], [6.8, 0.25, 36.79], [3.87, 2.32, 36.79], [5.34, 4.4, 34.35], [-0.52, 2.32, 34.35], [6.74, 0.15, 32.04], [3.97, 2.48, 31.82], [5.44, 4.8, 29.32], [-0.47, 1.94, 29.73]], "largest_force_eV_per_A": 0.017}, "run_times": ["structure search with the learned potential PET-MAD and D3 (152 atoms): 464 s on 16 vCPUs (AMD EPYC).", "r²SCAN+rVV10 potentials and edges of a bulk crystal in our DFT code, 2 runs (2 to 40 atoms): 4 to 42 s each on 16 vCPUs (AMD EPYC, Intel Xeon).", "HSE06 band edges of a bulk crystal in our DFT code (40 atoms): 15 s on 60 vCPUs (AMD EPYC).", "HSE06 band edges of a bulk crystal in our DFT code (2 atoms): 7 s on 16 vCPUs (AMD EPYC).", "r²SCAN+rVV10 relaxation of a slab in our DFT code, 5 runs (32 to 152 atoms): 27 to 342 s each on 16 vCPUs (AMD EPYC).", "r²SCAN+rVV10 single point of a slab in our DFT code, 5 runs (32 to 152 atoms): 29 to 416 s each on 16 vCPUs (AMD EPYC)."]}